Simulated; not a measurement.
{"series": "The (110) films of Ir (fcc), with N on the upper face", "what_changes": "the thickness", "about": "These values are gathered from the members' own records, and the series may have further members that aren't given here. A pair of members is compared in the methods that have both. The methods disagree on it if two put it in opposite orders, each by more than any stated margin, and it's otherwise too close to tell if one is within that margin. Signs are counted likewise. A percentage is null where the mean size is within the margin. Agreement between methods doesn't show that they're right.", "quantities": [{"quantity": "the ballistic conductance per area along [1-10], in 1/(fΩ m²)", "methods_and_checks": ["Plane-wave DFT in VASP, for perfect, free-standing cuts through the crystal, relaxed in r²SCAN, and scaled to each other method's lattice. The cover has one atom in each repeat of the bare film, or 9.5 per nm². It's perfectly ordered, so it changes the bands but scatters nothing. Its atoms lie 2.7 Å apart, in rows that are 3.9 Å apart and run at 0° to [1-10] and 90° to [001]. PBEsol+SOC has spin–orbit coupling. Sizes are nominal. The ballistic conductance counts the open channels at 300 K, and isn't a resistivity. It hasn't been checked against measurements."], "members": [{"member": "0.68 nm, of Ir5N", "note": "In r²SCAN the cover is unstable to its molecules at this coverage. Of the bare film. It has moments in r²SCAN, unlike the bulk in these runs. r²SCAN tends to overestimate a metal's moments, so they may be too large or spurious. Of the bare film. The methods differ by over half on the largest moment, which is part of their spread.", "r²SCAN": 1.26, "PBEsol": 1.3, "RPBE": 1.26, "PBEsol+SOC": 1.24}, {"member": "1.09 nm, of Ir8N", "note": "In r²SCAN the cover is unstable to its molecules at this coverage. Of the bare film. A start with moments didn't settle or gave no result, so a lower magnetic state may be missed. Of the bare film. It has moments in r²SCAN, unlike the bulk in these runs. r²SCAN tends to overestimate a metal's moments, so they may be too large or spurious. Of the bare film. The methods differ by over half on the largest moment, which is part of their spread.", "r²SCAN": 1.45, "PBEsol": 1.46, "RPBE": 1.42, "PBEsol+SOC": 1.33}], "agreement": {"margin": 0.06, "all methods": {"on_each_member's_sign": {"agree": 2, "disagree": 0}, "on_each_pair's_order": {"agree": 1, "disagree": 0}}, "PBEsol against r²SCAN": {"on_each_member's_sign": {"agree": 2, "disagree": 0}, "on_each_pair's_order": {"agree": 1, "disagree": 0}, "mean_difference": 0.025, "mean_absolute_difference_as_percent_of_the_mean_size": 1.8, "mean_absolute_difference_in_changes_between_members_as_percent_of_their_mean_size": 15.8}, "RPBE against r²SCAN": {"on_each_member's_sign": {"agree": 2, "disagree": 0}, "on_each_pair's_order": {"agree": 1, "disagree": 0}, "mean_difference": -0.015, "mean_absolute_difference_as_percent_of_the_mean_size": 1.1, "mean_absolute_difference_in_changes_between_members_as_percent_of_their_mean_size": 15.8}, "PBEsol+SOC against r²SCAN": {"on_each_member's_sign": {"agree": 2, "disagree": 0}, "on_each_pair's_order": {"agree": 1, "disagree": 0}, "mean_difference": -0.07, "mean_absolute_difference_as_percent_of_the_mean_size": 5.2, "mean_absolute_difference_in_changes_between_members_as_percent_of_their_mean_size": 52.6}}}, {"quantity": "the ballistic conductance per area along [001], in 1/(fΩ m²)", "methods_and_checks": ["Plane-wave DFT in VASP, for perfect, free-standing cuts through the crystal, relaxed in r²SCAN, and scaled to each other method's lattice. The cover has one atom in each repeat of the bare film, or 9.5 per nm². It's perfectly ordered, so it changes the bands but scatters nothing. Its atoms lie 2.7 Å apart, in rows that are 3.9 Å apart and run at 0° to [1-10] and 90° to [001]. PBEsol+SOC has spin–orbit coupling. Sizes are nominal. The ballistic conductance counts the open channels at 300 K, and isn't a resistivity. It hasn't been checked against measurements."], "members": [{"member": "0.68 nm, of Ir5N", "note": "In r²SCAN the cover is unstable to its molecules at this coverage. Of the bare film. It has moments in r²SCAN, unlike the bulk in these runs. r²SCAN tends to overestimate a metal's moments, so they may be too large or spurious. Of the bare film. The methods differ by over half on the largest moment, which is part of their spread.", "r²SCAN": 0.9, "PBEsol": 1.04, "RPBE": 0.943, "PBEsol+SOC": 0.771}, {"member": "1.09 nm, of Ir8N", "note": "In r²SCAN the cover is unstable to its molecules at this coverage. Of the bare film. A start with moments didn't settle or gave no result, so a lower magnetic state may be missed. Of the bare film. It has moments in r²SCAN, unlike the bulk in these runs. r²SCAN tends to overestimate a metal's moments, so they may be too large or spurious. Of the bare film. The methods differ by over half on the largest moment, which is part of their spread.", "r²SCAN": 1.01, "PBEsol": 1.03, "RPBE": 0.989, "PBEsol+SOC": 0.831}], "agreement": {"margin": 0.06, "all methods": {"on_each_member's_sign": {"agree": 2, "disagree": 0}, "on_each_pair's_order": {"agree": 0, "disagree": 0, "too_close_to_tell": 1}}, "PBEsol against r²SCAN": {"on_each_member's_sign": {"agree": 2, "disagree": 0}, "on_each_pair's_order": {"agree": 0, "disagree": 0, "too_close_to_tell": 1}, "mean_difference": 0.08, "mean_absolute_difference_as_percent_of_the_mean_size": 8.4, "mean_absolute_difference_in_changes_between_members_as_percent_of_their_mean_size": 109.1}, "RPBE against r²SCAN": {"on_each_member's_sign": {"agree": 2, "disagree": 0}, "on_each_pair's_order": {"agree": 0, "disagree": 0, "too_close_to_tell": 1}, "mean_difference": 0.011, "mean_absolute_difference_as_percent_of_the_mean_size": 3.4, "mean_absolute_difference_in_changes_between_members_as_percent_of_their_mean_size": 58.2}, "PBEsol+SOC against r²SCAN": {"on_each_member's_sign": {"agree": 2, "disagree": 0}, "on_each_pair's_order": {"agree": 0, "disagree": 0, "too_close_to_tell": 1}, "mean_difference": -0.154, "mean_absolute_difference_as_percent_of_the_mean_size": 16.1, "mean_absolute_difference_in_changes_between_members_as_percent_of_their_mean_size": 45.5}}}, {"quantity": "the adsorption energy over half a molecule, in eV", "methods_and_checks": ["Plane-wave DFT in VASP, for perfect, free-standing cuts through the crystal, relaxed in r²SCAN, and scaled to each other method's lattice. The cover has one atom in each repeat of the bare film, or 9.5 per nm². It's perfectly ordered, so it changes the bands but scatters nothing. Its atoms lie 2.7 Å apart, in rows that are 3.9 Å apart and run at 0° to [1-10] and 90° to [001]. PBEsol+SOC has spin–orbit coupling. Sizes are nominal. The ballistic conductance counts the open channels at 300 K, and isn't a resistivity. It hasn't been checked against measurements."], "members": [{"member": "0.68 nm, of Ir5N", "note": "In r²SCAN the cover is unstable to its molecules at this coverage. Of the bare film. It has moments in r²SCAN, unlike the bulk in these runs. r²SCAN tends to overestimate a metal's moments, so they may be too large or spurious. Of the bare film. The methods differ by over half on the largest moment, which is part of their spread.", "r²SCAN": 0.62, "PBEsol": 0.35, "RPBE": 0.91}, {"member": "1.09 nm, of Ir8N", "note": "In r²SCAN the cover is unstable to its molecules at this coverage. Of the bare film. A start with moments didn't settle or gave no result, so a lower magnetic state may be missed. Of the bare film. It has moments in r²SCAN, unlike the bulk in these runs. r²SCAN tends to overestimate a metal's moments, so they may be too large or spurious. Of the bare film. The methods differ by over half on the largest moment, which is part of their spread.", "r²SCAN": 0.59, "PBEsol": 0.31, "RPBE": 0.92}], "agreement": {"margin": 0.03, "all methods": {"on_each_member's_sign": {"agree": 2, "disagree": 0}, "on_each_pair's_order": {"agree": 0, "disagree": 0, "too_close_to_tell": 1}}, "PBEsol against r²SCAN": {"on_each_member's_sign": {"agree": 2, "disagree": 0}, "on_each_pair's_order": {"agree": 0, "disagree": 0, "too_close_to_tell": 1}, "mean_difference": -0.275, "mean_absolute_difference_as_percent_of_the_mean_size": 45.5, "mean_absolute_difference_in_changes_between_members_as_percent_of_their_mean_size": 33.3}, "RPBE against r²SCAN": {"on_each_member's_sign": {"agree": 2, "disagree": 0}, "on_each_pair's_order": {"agree": 0, "disagree": 0, "too_close_to_tell": 1}, "mean_difference": 0.31, "mean_absolute_difference_as_percent_of_the_mean_size": 51.2, "mean_absolute_difference_in_changes_between_members_as_percent_of_their_mean_size": 133.3}}}]}